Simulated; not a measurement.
{"formula": "Cm2Rh3Cu", "space_group": "R-3m", "property": "orbital make-up of the electronic states", "method": {"name": "r²SCAN, with Löwdin's projections of the states", "program": "our DFT code", "known_error": "In our tests on 61 crystals, our DFT code and VASP agreed within 0.05 eV on a centre and 1 point on a share nine times in ten, but another choice of orbitals often changes a share by 10 to 60% of itself, and typically moves a centre by 0.1 eV, or by 0.3 for an early metal's d and 0.7 for a metal's p."}, "notes": ["Our DFT code projects the states on free atoms' orbitals, made orthogonal by Löwdin's method, and our own script averages over energy, so counts and shares are approximate.", "A shell's centre is the mean energy of the middle 80% of its filled states, over all its element's atoms, and its marks are the means around their 10% and 90% points. Its count includes its share of the bonds, so a formally empty shell has one too.", "Energies are from the Fermi level, and states are counted down to −12 eV, or −17 for Cm 6d. A shell may have gaps between its marks, so its centre is a mean and needn't be a level. Weight in a distant band can pull a mark far out, and the centre too.", "In reality the 5f states of Cm are much changed by spin–orbit coupling and by correlation, which are left out, so their figures are only a rough guide.", "Densities of states are of both spins, and are converged to about 5%, except beside narrow peaks and in dips. Those at the Fermi level are averaged over about 0.1 eV, so beside a steep edge they take in its tail.", "The rest of the states lies in shells that aren't named, such as most elements' outer s, or in no orbital, as between the atoms. Most metals' empty p shells aren't projected on, so their neighbours' counts and shares take in part of that weight.", "The d shell of Cm is wide enough to take in part of the neighbours' states, so its weight in the filled states and at the Fermi level can be too high.", "The remaining notes are on the crystal's structure and ground state.", "Nearly all the compounds of Cm from which the hull is built are copies of like elements' compounds, so a missing competing phase is likelier than usual.", "r²SCAN can choose the wrong magnetic order in a metal."], "caution": "The crystal's structure or ground state is in some doubt; see the notes after the results.", "values": {"filled_shells": {"Cm 6d": {"electrons_per_atom": 2.2, "centre_eV": -2.75, "lower_mark_eV": -4.6, "upper_mark_eV": -0.6}, "Cm 5f": {"electrons_per_atom": 7.1, "centre_eV": -3.29, "lower_mark_eV": -3.8, "upper_mark_eV": -2.5}, "Rh 4d": {"electrons_per_atom": 8.3, "centre_eV": -2.4, "lower_mark_eV": -4.3, "upper_mark_eV": -0.7}, "Cu 3d": {"electrons_per_atom": 9.6, "centre_eV": -3.04, "lower_mark_eV": -4.1, "upper_mark_eV": -1.6}}, "states_at_the_fermi_level_per_eV_per_atom": 0.8, "mean_states_per_eV_per_atom_in_ranges_from_the_fermi_level": {"−1.5 to 0 eV": 1.13, "−0.3 to 0 eV": 0.67, "0 to 0.3 eV": 0.75, "0 to 1.5 eV": 0.62}, "shares_at_the_fermi_level_percent": {"Rh 4d": 52, "Cm 6d": 21, "Cu 3d": 8, "Cm 5f": 4, "the rest": 15}, "states_at_the_fermi_level_per_eV_per_atom_of_its_element": {"Cm 6d": 0.5, "Cm 5f": 0.09, "Rh 4d": 0.83, "Cu 3d": 0.37}}, "structure": {"cell": {"a": 5.446, "c": 12.294}, "sites": [["Cm", "6c", 0, 0, 0.3725], ["Rh", "9d", 0.5, 0, 0.5], ["Cu", "3a", 0, 0, 0]], "relaxed_in": "r²SCAN", "starting_structure": "a guess, made by putting other elements into another crystal's structure, with its cell estimated from like compounds, by learned potentials and a fit to DFT's volumes"}, "ground_state": {"method": "r²SCAN", "program": "our DFT code", "energy_above_hull_meV_per_atom": 5, "magnetic_order": "antiferromagnetic", "kind_of_order_is_decided_in_this_method": false}, "notes_on_the_results": {"notes": ["Within 1.5 eV of the Fermi level the density of states, per eV and atom and averaged over about 0.1 eV, is highest (1.90) at −1.45 eV. Within 1.5 eV of the Fermi level it is lowest (0.32) at +0.50 eV.", "The remaining notes are on the crystal's structure and ground state.", "The magnetic order is undecided, since the lowest states are too close to rank with confidence."]}, "run_times": {"this_property": ["Our DFT code, r²SCAN single point with density of states (12 atoms, 8×8×8 k-mesh, 14×14×14 k-mesh for the density of states, spin-polarised): 57 s on 16 vCPUs (Intel Xeon)."]}}